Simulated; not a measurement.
{"property": "energy of slip along a plane", "host": "InP", "host_structure": "wurtzite", "slip": "slip by 1/3[1 -1 0 0] on (0 0 0 1), in the glide set", "series": ["The slip by 1/3[1 -1 0 0] on (0 0 0 1), in the glide set in wurtzite crystals", "Slip in wurtzite InP"], "definition": "It's the generalised stacking-fault energy: the excess over the perfect crystal, for each unit of area, as the crystal above a plane slips on that below. Its highest value is the unstable fault energy, and isn't a dislocation's Peierls barrier. On the straight path the atoms and the cell relax only along the normal. No atom relaxes along the vector, and the plane keeps its smallest cell, so a lower route may exist. Where the plane has unlike gaps between its layers of atoms, the curve is for one of them, which the structure shows.", "method": "r²SCAN, with plane waves and PAW, in a leaning periodic cell of 12 atoms with no vacuum, and one slip plane in its 21 Å. The learned potential PET-MAD mapped 99 shifts, up to 0.8 Å to either side of the straight path. It found no route over 4% lower, and r²SCAN's top fell by under 2% when it was shaken and freed sideways. The plane waves faded out smoothly about a cutoff of 360 eV, with Gaussian smearing of 0.05 eV, and energies are taken to zero width. It was relaxed on 7×7×2 k-points, and its energy is on 11×11×3. The DFT code's search for lower electronic states ran on each final structure, and included magnetic ones. HSE06, PBEsol and LDA repeated the highest points and the end as single points on r²SCAN's structures, at 300, 300 and 300 eV. The structures were scaled by 0.995 for PBEsol and 0.986 for LDA, which brings the pure host to that functional's own volume. HSE06 took the coarser mesh, and its energies add r²SCAN's change from that to the finer one. There is no spin–orbit coupling, and no vibration or temperature. Neighbours are listed out to 3.12 Å, or to 1.22 times the nearest one's distance if that is more.", "known_errors": "The energy of slip hasn't been checked against measurements. Cells half as long again moved six curves' tops by 0.3% on average. A search on a wider grid, with about four times the points, found no lower unbroken path for any of 20 curves drawn at random.", "geometry_r2SCAN": {"vector_in_the_printed_cells_ang": [0.0, 2.407, 0.0], "its_length_ang": 2.407, "gap_between_the_atomic_planes_ang": 0.859}, "straight_path": {"highest_energy_mJ_per_m2": {"r2SCAN": 1096, "HSE06": 1106, "PBEsol": 1096, "LDA": 1154}, "agreement": "The methods agree on the sign. They span 58, or 5% of their mean size.", "its_share_of_the_vector": 0.5, "steepest_slope_r2SCAN_GPa": 14.96, "curve_r2SCAN": {"share_of_the_vector": [0.1, 0.2, 0.3, 0.4, 0.5, 0.6, 0.7, 0.8, 0.9, 1.0], "energy_mJ_per_m2": [182, 530, 840, 1034, 1096, 1029, 830, 515, 163, -21.7], "restoring_stress_GPa": [12.93, 14.57, 10.7, 5.33, -0.1, -5.54, -10.9, -14.78, -13.1, 0.0], "expansion_along_the_normal_ang": [0.04, 0.12, 0.19, 0.24, 0.26, 0.24, 0.19, 0.11, 0.03, -0.02], "gap_on_the_mesh_eV": [1.05, 0.69, 0.44, 0.31, 0.27, 0.31, 0.44, 0.68, 1.04, 1.2], "shortest_distance_across_the_plane_ang": ["P–In 2.47", "P–In 2.43", "P–In 2.41", "P–In 2.40", "P–In 2.40", "P–In 2.40", "P–In 2.41", "P–In 2.43", "P–In 2.47", "P–In 2.55"]}, "at_the_highest_point_r2SCAN": {"on_the_coarser_mesh_mJ_per_m2": 1096, "nearest_inequivalent_atoms": [{"element": "P", "height_ang": -3.98, "neighbours_ang": "4 In at 2.555", "bader_charge_e": -0.97}, {"element": "In", "height_ang": -3.12, "neighbours_ang": "1 P at 2.522, 3 P at 2.556", "bader_charge_e": 1.01}, {"element": "P", "height_ang": -0.6, "neighbours_ang": "2 In at 2.401, 1 In at 2.522", "bader_charge_e": -0.98}, {"element": "In", "height_ang": 0.6, "neighbours_ang": "2 P at 2.401, 1 P at 2.530", "bader_charge_e": 0.94}, {"element": "P", "height_ang": 3.13, "neighbours_ang": "1 In at 2.530, 3 In at 2.558", "bader_charge_e": -0.98}, {"element": "In", "height_ang": 3.99, "neighbours_ang": "4 P at 2.557", "bader_charge_e": 0.98}], "cell_ang": [[4.169, 0.0, 0.0], [2.084, 3.61, 0.0], [0.0, 1.203, 20.797]], "atoms_ang": ["In 2.084 1.203 0.324", "P 2.084 1.203 2.878", "In 4.169 2.407 3.740", "P 4.169 2.407 6.261", "In 2.084 2.407 7.453", "P 2.084 2.407 9.983", "In 4.169 3.610 10.851", "P 4.169 3.610 13.405", "In 2.084 2.407 14.275", "P 2.084 2.407 16.828", "In 4.169 3.610 17.698", "P 4.169 3.610 20.251"]}}, "energy_at_the_straight_path's_end_mJ_per_m2": {"r2SCAN": -21.7, "HSE06": -18.8, "PBEsol": -21.9, "LDA": -25.6}, "perfect_crystal_r2SCAN": {"space_group": "P6_3mc (186)", "unstrained_cell_to_which_the_indices_refer": {"a_ang": 4.169, "b_ang": 4.169, "c_ang": 6.846, "alpha": 90.0, "beta": 90.0, "gamma": 120.0}, "bulk_modulus_at_fixed_shape_and_sites_GPa": 68, "unstrained_gap_eV": 1.1, "atoms": [{"element": "In", "neighbours_ang": "3 P at 2.556, 1 P at 2.564", "bader_charge_e": 0.98}, {"element": "P", "neighbours_ang": "3 In at 2.556, 1 In at 2.564", "bader_charge_e": -0.98}]}, "run_times": ["r²SCAN relaxation of the perfect crystal, in the DFT code (4 atoms): 10 s on 8 vCPUs (AMD EPYC).", "a search of paths of slip on the learned potential PET-MAD (8 atoms): 21 s on 16 vCPUs (Intel Xeon).", "r²SCAN single points of the perfect crystal, in the DFT code (12 atoms): 16 s on 8 vCPUs (AMD EPYC 9755).", "r²SCAN relaxations and single points along a slip, in the DFT code, 2 runs (12 atoms): 86 to 426 s each on 16 vCPUs (AMD EPYC 9755).", "HSE06 single points on r²SCAN's structures, in the DFT code (12 atoms): 118 s on 16 vCPUs (AMD EPYC 9755).", "PBEsol search for the perfect crystal's volume, in the DFT code (4 atoms): 5 s on 8 vCPUs (AMD EPYC).", "PBEsol single points on r²SCAN's structures, in the DFT code (12 atoms): 41 s on 16 vCPUs (AMD EPYC 9755).", "LDA search for the perfect crystal's volume, in the DFT code (4 atoms): 5 s on 8 vCPUs (AMD EPYC).", "LDA single points on r²SCAN's structures, in the DFT code (12 atoms): 38 s on 16 vCPUs (AMD EPYC 9755)."]}